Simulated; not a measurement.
{"formula": "Sr8Rh3NbO16", "space_group": "I-42m", "property": "Bader charges", "method": {"name": "r²SCAN, with Bader's analysis of the density", "program": "our DFT code", "known_error": "In our tests on over 100 crystals, our DFT code's and VASP's mean charges of an element differed by 0.01 e in the median, and by about 0.3 e at most, in perchlorates, where our DFT code's match a calculation with all the electrons."}, "notes": ["Sites are numbered by element in the order of the structure's list, and are given only where an element's atoms differ by 0.05 e or more.", "A Bader charge is not an oxidation state: in a salt it's usually smaller, and in an alloy it also counts how the atoms share the space.", "Our own script averages the atoms' charges, and gives any maximum of the density on a bond between two like atoms of a non-metal or metalloid to those atoms.", "Electrons between the atoms, as in an electride, count as an atom's unless the density has a maximum there.", "The remaining notes are on the crystal's structure and ground state.", "Without a U, r²SCAN can turn an insulating oxide or halide with moments into a metal.", "r²SCAN can give a metal moments that are too large, or that the real one lacks, and can choose the wrong order."], "caution": "The crystal's structure or ground state is in some doubt; see the notes after the results.", "structure": {"cell": {"a": 5.513, "c": 25.577}, "sites": [["Sr", "4e", 0, 0, 0.1766], ["Sr", "4e", 0, 0, 0.3221], ["Sr", "8h", 0, 0.5, 0.0746], ["Rh", "2a", 0, 0, 0], ["Rh", "4d", 0, 0.5, 0.25], ["Nb", "2b", 0, 0, 0.5], ["O", "4e", 0, 0, 0.0814], ["O", "4e", 0, 0, 0.4203], ["O", "8h", 0, 0.5, 0.1695], ["O", "8i", 0.2091, 0.2091, 0.2498], ["O", "8i", 0.248, 0.248, 0.5]], "relaxed_in": "r²SCAN", "starting_structure": "a guess, made by putting other elements into another crystal's structure, and relaxing or resizing it with learned potentials"}, "values": {"mean_charges_e": {"Sr": 1.6, "Rh": 1.53, "Nb": 2.77, "O": -1.26}, "charges_of_unlike_sites_e": {"Rh1": 1.45, "Rh2": 1.57, "O1": -1.34, "O2": -1.42, "O3": -1.31, "O4": -1.1, "O5": -1.24}, "mean_basin_volumes_Å3": {"Sr": 16.5, "Rh": 10.7, "Nb": 8.6, "O": 13.5}}, "ground_state": {"method": "r²SCAN", "program": "our DFT code", "energy_above_hull_meV_per_atom": 2, "magnetic_order": "ferromagnetic", "kind_of_order_is_decided_in_this_method": false}, "notes_on_the_results": {"notes": ["The remaining notes are on the crystal's structure and ground state.", "The crystal's relaxation began in space group I-4 with 28 atoms in the primitive cell, and ended within 0.03 Å of the higher symmetry of space group I-42m.", "The magnetic order is undecided, since the lowest states are too close to rank with confidence.", "The Rh ions lie on a symmetry axis and, by a rough count from the net moment, may have their d level partly filled. Uniform strains that split it led to no clearly lower state, but no run started from a Jahn–Teller distortion that alternates from ion to ion. So r²SCAN could have missed a gap that needs such a distortion, or an order of the orbitals or charges.", "The ground state leaves out spin–orbit coupling, which is strong on Rh, and can change or remove the moments, and with them the order and any gap."]}, "run_times": {"this_property": ["Our DFT code, r²SCAN single point with Bader charges (28 atoms, 512 k-points, spin-polarised): 5.5 min on 16 vCPUs (AMD EPYC)."]}}